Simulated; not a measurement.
{"formula": "Nb5W4Mn", "space_group": "P4/mmm", "property": "orbital make-up of the electronic states", "method": {"name": "r²SCAN, with Löwdin's projections of the states", "program": "our DFT code", "known_error": "In our tests on 61 crystals, our DFT code and VASP agreed within 0.05 eV on a centre and 1 point on a share nine times in ten, but another choice of orbitals often changes a share by 10 to 60% of itself, and typically moves a centre by 0.1 eV, or by 0.3 for an early metal's d and 0.7 for a metal's p."}, "notes": ["Our DFT code projects the states on free atoms' orbitals, made orthogonal by Löwdin's method, and our own script averages over energy, so counts and shares are approximate.", "A shell's centre is the mean energy of the middle 80% of its filled states, over all its element's atoms, and its marks are the means around their 10% and 90% points. Its count includes its share of the bonds, so a formally empty shell has one too.", "Energies are from the Fermi level, and states are counted down to −12 eV, or −17 for Nb 4d and W 5d. A shell may have gaps between its marks, so its centre is a mean and needn't be a level. Weight in a distant band can pull a mark far out, and the centre too.", "Densities of states are of both spins, and are converged to about 5%, except beside narrow peaks and in dips. Those at the Fermi level are averaged over about 0.1 eV, so beside a steep edge they take in its tail.", "The rest of the states lies in shells that aren't named, such as most elements' outer s, or in no orbital, as between the atoms. Most metals' empty p shells aren't projected on, so their neighbours' counts and shares take in part of that weight.", "These states are calculated without spin–orbit coupling, which would split W 5d.", "The remaining notes are on the crystal's structure and ground state.", "r²SCAN can give a metal moments that are too large, or that the real one lacks, and can choose the wrong order."], "values": {"filled_shells": {"Nb 4d": {"electrons_per_atom": 4.3, "centre_eV": -2.19, "lower_mark_eV": -4.2, "upper_mark_eV": -0.5}, "W 5d": {"electrons_per_atom": 4.9, "centre_eV": -2.06, "lower_mark_eV": -4.0, "upper_mark_eV": -0.5}, "Mn 3d": {"electrons_per_atom": 5.7, "centre_eV": -2.06, "lower_mark_eV": -3.4, "upper_mark_eV": -0.5}}, "states_at_the_fermi_level_per_eV_per_atom": 0.64, "mean_states_per_eV_per_atom_in_ranges_from_the_fermi_level": {"−1.5 to 0 eV": 1.22, "−0.3 to 0 eV": 0.83, "0 to 0.3 eV": 0.54, "0 to 1.5 eV": 0.52}, "shares_at_the_fermi_level_percent": {"Nb 4d": 37, "W 5d": 33, "Mn 3d": 13, "the rest": 18}, "states_at_the_fermi_level_per_eV_per_atom_of_its_element": {"Nb 4d": 0.46, "W 5d": 0.53, "Mn 3d": 0.81}}, "structure": {"cell": {"a": 3.216, "c": 16.013}, "sites": [["Nb", "1a", 0, 0, 0], ["Nb", "2g", 0, 0, 0.2026], ["Nb", "2g", 0, 0, 0.4031], ["W", "2h", 0.5, 0.5, 0.101], ["W", "2h", 0.5, 0.5, 0.3038], ["Mn", "1d", 0.5, 0.5, 0.5]], "relaxed_in": "r²SCAN", "starting_structure": "a guess, made by putting other elements into a known structure and scaling its cell"}, "ground_state": {"method": "r²SCAN", "program": "our DFT code", "energy_above_hull_meV_per_atom": 50, "magnetic_order": "ferrimagnetic"}, "notes_on_the_results": {"notes": ["Within 1.5 eV of the Fermi level the density of states, per eV and atom and averaged over about 0.1 eV, is highest (1.55) at −0.80 eV. It stays above half of that from −2.73 to −0.08 eV, which reaches beyond those 1.5 eV. Within 1.5 eV of the Fermi level it is lowest (0.40) at +1.30 eV."]}, "run_times": {"this_property": ["Our DFT code, r²SCAN single point with density of states, 3 runs (10 atoms, 1,600-point k-mesh for the density of states, spin-polarised): from 47 s (363 k-points) to 2.6 min (1,156 k-points) on 16 vCPUs (AMD EPYC), summing to 5.0 min."]}}